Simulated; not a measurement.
{"material": "amorphous Al₄₁Si₃₃Mg₂₆ oxide", "family": "silicate, aluminate and oxynitride glasses", "design": {"Al": 41, "Mg": 26, "Sr": 0, "La": 0, "Y": 0, "Sc": 0, "Ta": 0, "Ti": 0, "nitrogen": 0}, "nominal_atomic_percent": {"Al": 16.17, "Si": 13.02, "Mg": 10.26, "O": 60.55}, "method": "One small cell of this glass, which a learned potential quenched from the melt. r²SCAN in the DFT code relaxed the atoms without spin, in a cell whose volume the potential had set, and HSE06 was run on the result. A gap lies between a cell's highest filled and lowest empty levels at Γ, so tail and defect states count. The formation energy is from the elements' crystals and O₂ and N₂ molecules, with no correction. The quench is many orders of magnitude faster than any real melt's, and the glass has no hydrogen or pores, so a deposited film may be denser or lighter. This composition may crystallise or unmix when it is really melted.", "check_against_measurements": "None of these values has been checked against measurements.", "atoms_in_the_cell": {"Al": 14, "Mg": 8, "O": 49, "Si": 10}, "shows_crystalline_order": false, "formation_energy_ev_per_atom": -2.995, "r2scan_gap_ev": 4.037, "hse06_gap_ev": 5.142, "relaxation": {"converged": true, "steps": 6, "energy_change_ev": -0.057, "largest_force_left_ev_per_angstrom": 0.012}, "structure_from_the_learned_potential": {"cubic_cell_side_angstrom": 10.054, "positions_angstrom": {"Al": [[6.106, 5.91, 8.931], [2.166, 1.075, 6.124], [8.26, 5.774, 4.624], [5.744, 9.218, 2.053], [9.8, 4.714, 2.72], [6.042, 7.28, 6.137], [2.367, 6.241, 9.214], [0.867, 0.666, 0.623], [2.305, 2.599, 2.19], [3.115, 4.046, 6.813], [2.652, 8.305, 1.352], [1.079, 9.113, 8.437], [8.283, 4.28, 7.44], [0.555, 2.395, 8.235]], "Mg": [[0.084, 6.676, 7.099], [7.431, 6.468, 1.172], [2.722, 7.957, 6.295], [4.355, 1.141, 0.862], [7.613, 8.81, 3.877], [8.991, 2.655, 5.297], [3.15, 3.269, 9.582], [7.301, 2.603, 2.918]], "O": [[7.001, 8.062, 2.155], [1.11, 3.709, 2.798], [9.165, 0.511, 1.053], [8.768, 5.556, 6.236], [9.357, 5.293, 8.521], [5.423, 6.293, 7.435], [2.096, 9.676, 7.06], [2.975, 5.069, 5.371], [6.894, 4.313, 8.787], [3.322, 6.804, 0.585], [8.971, 5.041, 1.17], [1.852, 7.371, 8.014], [7.482, 9.616, 9.228], [9.651, 6.402, 3.495], [5.621, 9.904, 3.71], [7.412, 7.069, 9.274], [0.539, 0.779, 8.859], [1.802, 7.893, 2.818], [5.552, 4.905, 4.793], [8.61, 1.346, 3.784], [6.654, 3.508, 1.389], [5.801, 2.321, 4.388], [1.053, 7.441, 5.383], [0.713, 1.234, 5.087], [4.385, 7.306, 5.292], [8.469, 4.168, 3.806], [2.075, 2.573, 7.186], [9.484, 8.335, 8.038], [2.979, 4.826, 8.386], [2.412, 1.752, 0.577], [5.551, 5.785, 0.589], [4.994, 2.511, 9.612], [1.109, 0.981, 2.506], [6.456, 0.623, 1.29], [4.138, 9.248, 1.396], [1.56, 9.072, 0.198], [3.857, 1.795, 2.766], [1.058, 5.932, 0.227], [0.584, 3.389, 9.7], [3.394, 4.168, 1.279], [9.418, 2.947, 7.154], [4.144, 6.046, 2.972], [7.68, 2.069, 9.525], [9.7, 9.068, 3.796], [3.626, 0.889, 5.212], [4.612, 3.213, 6.626], [7.143, 7.102, 4.737], [7.011, 8.476, 6.98], [7.246, 3.418, 6.182]], "Si": [[9.988, 4.868, 9.925], [0.627, 7.684, 3.865], [7.868, 8.357, 8.335], [5.774, 3.479, 5.59], [4.188, 5.816, 4.585], [4.66, 1.145, 4.036], [6.479, 3.115, 9.909], [4.133, 5.589, 1.415], [7.782, 0.663, 0.281], [0.043, 0.661, 3.701]]}}, "structure_relaxed_by_dft": {"cubic_cell_side_angstrom": 10.054, "positions_angstrom": {"Al": [[6.105, 5.903, 8.921], [2.17, 1.064, 6.127], [8.244, 5.766, 4.633], [5.754, 9.226, 2.033], [9.812, 4.716, 2.72], [6.036, 7.258, 6.137], [2.353, 6.232, 9.221], [0.865, 0.673, 0.631], [2.338, 2.638, 2.172], [3.114, 4.033, 6.813], [2.655, 8.31, 1.352], [1.072, 9.116, 8.443], [8.293, 4.294, 7.448], [0.553, 2.397, 8.241]], "Mg": [[0.061, 6.695, 7.117], [7.458, 6.484, 1.142], [2.712, 7.946, 6.301], [4.371, 1.156, 0.858], [7.603, 8.813, 3.88], [8.987, 2.621, 5.315], [3.156, 3.261, 9.576], [7.293, 2.616, 2.918]], "O": [[7.013, 8.071, 2.143], [1.112, 3.7, 2.804], [9.158, 0.519, 1.032], [8.739, 5.59, 6.251], [9.374, 5.297, 8.526], [5.42, 6.268, 7.425], [2.102, 9.664, 7.063], [2.979, 5.059, 5.37], [6.896, 4.317, 8.787], [3.331, 6.807, 0.579], [8.978, 5.029, 1.168], [1.836, 7.362, 8.022], [7.44, 9.605, 9.236], [9.649, 6.4, 3.507], [5.628, 9.914, 3.694], [7.404, 7.064, 9.25], [0.538, 0.779, 8.858], [1.807, 7.89, 2.827], [5.553, 4.905, 4.814], [8.612, 1.349, 3.776], [6.651, 3.504, 1.391], [5.808, 2.327, 4.395], [1.044, 7.442, 5.393], [0.705, 1.215, 5.095], [4.386, 7.298, 5.289], [8.471, 4.173, 3.802], [2.075, 2.557, 7.185], [9.471, 8.351, 8.048], [2.963, 4.817, 8.386], [2.422, 1.752, 0.582], [5.55, 5.779, 0.581], [4.992, 2.529, 9.617], [1.109, 0.954, 2.507], [6.452, 0.647, 1.286], [4.14, 9.26, 1.392], [1.564, 9.075, 0.199], [3.874, 1.811, 2.761], [1.073, 5.914, 0.262], [0.598, 3.388, 9.7], [3.383, 4.171, 1.275], [9.434, 2.966, 7.15], [4.156, 6.032, 2.973], [7.676, 2.071, 9.514], [9.687, 9.062, 3.806], [3.624, 0.888, 5.201], [4.619, 3.214, 6.638], [7.13, 7.099, 4.721], [7.012, 8.457, 6.958], [7.258, 3.434, 6.177]], "Si": [[10.003, 4.864, 9.932], [0.621, 7.684, 3.871], [7.857, 8.368, 8.329], [5.778, 3.476, 5.605], [4.19, 5.81, 4.59], [4.663, 1.156, 4.034], [6.482, 3.117, 9.906], [4.135, 5.584, 1.412], [7.77, 0.67, 0.267], [0.043, 0.658, 3.699]]}}, "run_times": ["a learned potential's quench at 7 K/ps in LAMMPS, 4 melts to a run, 4 runs (398 to 403 atoms): 3,753 to 3,790 s each on 4 vCPUs (AMD EPYC).", "a learned potential's quench of 6 small cells in LAMMPS (76 atoms): 193 s on 4 vCPUs (AMD EPYC).", "r²SCAN relaxation, 6 runs (76 to 81 atoms): 13 to 45 s each on 16 vCPUs (AMD EPYC, Intel Xeon).", "r²SCAN single point, 6 runs (76 to 81 atoms): 7 to 9 s each on 16 vCPUs (AMD EPYC, Intel Xeon).", "HSE06 single point, 6 runs (76 to 81 atoms): 14 to 34 s each on 16 vCPUs (AMD EPYC, Intel Xeon)."]}